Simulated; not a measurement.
{"formula": "CmF3", "space_group": "P6_3/mmc", "property": "orbital make-up of the electronic states", "method": {"name": "r²SCAN, with Löwdin's projections of the states", "program": "our DFT code", "known_error": "In our tests on 61 crystals, our DFT code and VASP agreed within 0.05 eV on a centre and 1 point on a share nine times in ten, but another choice of orbitals often changes a share by 10 to 60% of itself, and typically moves a centre by 0.1 eV, or by 0.3 for an early metal's d and 0.7 for a metal's p."}, "notes": ["Our DFT code projects the states on free atoms' orbitals, made orthogonal by Löwdin's method, and our own script averages over energy, so counts and shares are approximate.", "A shell's centre is the mean energy of the middle 80% of its filled states, over all its element's atoms, and its marks are the means around their 10% and 90% points. Its count includes its share of the bonds, so a formally empty shell has one too.", "What a shell has below the lowest energy that is counted, as in the 2s bands of N, O and F, is left out, so its count can be short.", "Energies are from the valence-band top, and states are counted down to −12 eV. A shell may have gaps between its marks, so its centre is a mean and needn't be a level. Weight in a distant band can pull a mark far out, and the centre too.", "In reality the 5f states of Cm are much changed by spin–orbit coupling and by correlation, which are left out, so their figures are only a rough guide.", "The shares of the highest filled and the lowest empty state are means over any states that are degenerate with them. Those within 0.3 eV can differ, since a flatter band nearby can outweigh that state.", "The rest of the states lies in shells that aren't named, such as most elements' outer s, or in no orbital, as between the atoms. Most metals' empty p shells aren't projected on, so their neighbours' counts and shares take in part of that weight.", "The d shell of Cm is wide enough to take in part of the neighbours' states, so its weight in the filled states can be too high.", "The remaining notes are on the crystal's structure and ground state.", "Nearly all the compounds of Cm from which the hull is built are copies of like elements' compounds, so a missing competing phase is likelier than usual.", "The gap of a halide in r²SCAN is typically 25 to 35% too narrow, by our tests.", "With spin–orbit coupling a gap in r²SCAN is usually too narrow, so it needn't be nearer the real one than the gap without.", "r²SCAN can choose the wrong magnetic order, or give one to a crystal that really has none."], "caution": "The crystal's structure or ground state is in some doubt; see the notes after the results.", "values": {"filled_shells": {"Cm 6d": {"electrons_per_atom": 0.9, "centre_eV": -4.42, "lower_mark_eV": -5.3, "upper_mark_eV": -2.8}, "Cm 5f": {"electrons_per_atom": 7.1, "centre_eV": -0.61, "lower_mark_eV": -1.7, "upper_mark_eV": -0.3}, "F 2p": {"electrons_per_atom": 5.5, "centre_eV": -3.56, "lower_mark_eV": -5.1, "upper_mark_eV": -2.3}}, "shares_within_0.3_eV_of_the_valence_band_top_percent": {"Cm 5f": 81, "F 2p": 18, "the rest": 1}, "shares_within_0.3_eV_of_the_conduction_band_bottom_percent": {"Cm 5f": 98, "F 2p": 1}, "shares_of_the_highest_filled_state_percent": {"Cm 5f": 77, "F 2p": 22, "the rest": 1}, "shares_of_the_lowest_empty_state_percent": {"Cm 5f": 99, "F 2p": 1, "the rest": 1}, "other_spins_edge_below_the_valence_band_top_eV": 1.89, "other_spins_edge_above_the_conduction_band_bottom_eV": 1.26, "top_and_bottom_have_opposite_spins": true}, "structure": {"cell": {"a": 4.063, "c": 7.209}, "sites": [["Cm", "2c", "1/3", "2/3", 0.25], ["F", "2b", 0, 0, 0.25], ["F", "4f", "1/3", "2/3", 0.5795]], "relaxed_in": "r²SCAN", "starting_structure": "a guess, made by putting other elements into another crystal's structure, with its cell estimated from like compounds, by learned potentials and a fit to DFT's volumes"}, "ground_state": {"method": "r²SCAN", "program": "our DFT code", "energy_above_hull_meV_per_atom": 34, "magnetic_order": "ferromagnetic", "kind_of_order_is_decided_in_this_method": false}, "notes_on_the_results": {"notes": ["The remaining notes are on the crystal's structure and ground state.", "The crystal lies 34 meV per atom above another structure of this formula, one built by analogy with a form of SmF₃, in space group Pnma.", "The magnetic order is undecided, since the lowest states are too close to rank with confidence.", "The gap depends on the order: in r²SCAN and on the same k-points, another state, with opposed spins and no net moment, has a gap that is 0.16 eV wider."]}, "run_times": {"this_property": ["Our DFT code, r²SCAN single point with density of states (8 atoms, 196 k-points, 2,048-point k-mesh for the density of states, spin-polarised): 14 s on 16 vCPUs (Intel Xeon)."]}}